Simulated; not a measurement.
{"formula": "P2TeO7", "space_group": "P-1", "property": "infrared spectrum", "method": {"name": "r²SCAN, from the harmonic vibrations at Γ and the Born charges", "program": "dft", "known_error": "In our tests of r²SCAN on 200 measured infrared and Raman lines of 41 crystals, half of the frequencies were within 1.6% and nine in ten within 7%, soft ones worst, but no intensity was compared with a measurement."}, "notes": ["By symmetry, the optical modes are 30Ag, seen in Raman spectra alone; and 27Au, seen in infrared spectra alone.", "Only a few kinds of bond are examined in naming a mode's motion, so it may also stretch others.", "The lines are at their harmonic, transverse frequencies. Stability away from Γ wasn't calculated. Intensities are areas, averaged over directions and for a mole of the formula as it's written. A relative one has the largest as 100, and is null where symmetry forbids the line. Only the main shares of the kinetic energy are given.", "The values leave out spin–orbit coupling.", "The remaining notes are on the crystal's structure and ground state.", "The gap in r²SCAN is typically 20 to 30% too narrow, by our tests.", "With spin–orbit coupling a gap in r²SCAN is usually too narrow, so it needn't be nearer the real one than the gap without."], "caution": "Some of these results are doubtful; see the notes after them.", "structure": {"cell": {"a": 4.981, "b": 6.706, "c": 8.3, "alpha": 79.11, "beta": 90.04, "gamma": 94.66}, "sites": [["P", "2i", 0.2577, 0.1721, 0.1196], ["P", "2i", 0.1944, 0.4915, 0.2999], ["Te", "2i", 0.2673, 0.1612, 0.7282], ["O", "2i", 0.0906, 0.3243, 0.4332], ["O", "2i", 0.04, 0.8917, 0.8764], ["O", "2i", -0.0105, 0.6368, 0.2163], ["O", "2i", 0.2996, 0.3997, 0.147], ["O", "2i", 0.3922, 0.1876, 0.9486], ["O", "2i", 0.412, 1.038, 0.2496], ["O", "2i", 0.4466, 0.6158, 0.3477]], "relaxed_in": "r²SCAN", "starting_structure": "a guess, made by putting other elements into another crystal's structure, and relaxing or resizing it with learned potentials"}, "values": {"infrared_active_lines": 27, "strongest_line_cm-1": 908, "its_intensity_km_per_mol": 2298, "total_intensity_km_per_mol": 11145, "highest_polar_longitudinal_frequency_cm-1": 1288, "lines": [{"frequency_cm-1": 69, "symmetry": "Ag", "relative_intensity": null, "raman_active": true, "kinetic_energy": "O 50%, Te 39%"}, {"frequency_cm-1": 85, "symmetry": "Au", "relative_intensity": 0, "raman_active": false, "kinetic_energy": "O 90%", "motion": "turns P₂O₇ groups"}, {"frequency_cm-1": 94, "symmetry": "Ag", "relative_intensity": null, "raman_active": true, "kinetic_energy": "Te 59%, O 28%"}, {"frequency_cm-1": 108, "symmetry": "Ag", "relative_intensity": null, "raman_active": true, "kinetic_energy": "O 83%", "motion": "turns P₂O₇ groups"}, {"frequency_cm-1": 116, "symmetry": "Ag", "relative_intensity": null, "raman_active": true, "kinetic_energy": "O 62%, Te 22%, P 15%"}, {"frequency_cm-1": 133, "symmetry": "Au", "relative_intensity": 7, "raman_active": false, "kinetic_energy": "O 80%", "motion": "bends P₂O₇ groups"}, {"frequency_cm-1": 143, "symmetry": "Ag", "relative_intensity": null, "raman_active": true, "kinetic_energy": "Te 61%, O 32%"}, {"frequency_cm-1": 160, "symmetry": "Au", "relative_intensity": 9, "raman_active": false, "kinetic_energy": "O 75%, Te 17%"}, {"frequency_cm-1": 174, "symmetry": "Au", "relative_intensity": 13, "raman_active": false, "kinetic_energy": "O 61%, Te 30%"}, {"frequency_cm-1": 180, "symmetry": "Ag", "relative_intensity": null, "raman_active": true, "kinetic_energy": "O 78%, P 17%"}, {"frequency_cm-1": 187, "symmetry": "Ag", "relative_intensity": null, "raman_active": true, "kinetic_energy": "O 65%, Te 21%"}, {"frequency_cm-1": 194, "symmetry": "Au", "relative_intensity": 14, "raman_active": false, "kinetic_energy": "O 63%, Te 26%"}, {"frequency_cm-1": 197, "symmetry": "Ag", "relative_intensity": null, "raman_active": true, "kinetic_energy": "O 65%, Te 24%"}, {"frequency_cm-1": 230, "symmetry": "Ag", "relative_intensity": null, "raman_active": true, "kinetic_energy": "O 62%, Te 20%, P 18%", "motion": "shifts P₂O₇ groups"}, {"frequency_cm-1": 232, "symmetry": "Au", "relative_intensity": 5, "raman_active": false, "kinetic_energy": "O 67%, Te 25%"}, {"frequency_cm-1": 246, "symmetry": "Ag", "relative_intensity": null, "raman_active": true, "kinetic_energy": "O 74%, P 17%"}, {"frequency_cm-1": 255, "symmetry": "Au", "relative_intensity": 19, "raman_active": false, "kinetic_energy": "O 64%, Te 28%"}, {"frequency_cm-1": 259, "symmetry": "Ag", "relative_intensity": null, "raman_active": true, "kinetic_energy": "O 80%", "motion": "bends P₂O₇ groups"}, {"frequency_cm-1": 261, "symmetry": "Au", "relative_intensity": 3, "raman_active": false, "kinetic_energy": "O 76%, P 20%", "motion": "turns P₂O₇ groups"}, {"frequency_cm-1": 290, "symmetry": "Au", "relative_intensity": 3, "raman_active": false, "kinetic_energy": "O 88%", "motion": "bends P₂O₇ groups"}, {"frequency_cm-1": 310, "symmetry": "Ag", "relative_intensity": null, "raman_active": true, "kinetic_energy": "O 92%"}, {"frequency_cm-1": 337, "symmetry": "Au", "relative_intensity": 0, "raman_active": false, "kinetic_energy": "O 92%", "motion": "bends P₂O₇ groups"}, {"frequency_cm-1": 341, "symmetry": "Au", "relative_intensity": 1, "raman_active": false, "kinetic_energy": "O 89%", "motion": "bends P₂O₇ groups"}, {"frequency_cm-1": 343, "symmetry": "Ag", "relative_intensity": null, "raman_active": true, "kinetic_energy": "O 88%", "motion": "bends P₂O₇ groups"}, {"frequency_cm-1": 391, "symmetry": "Ag", "relative_intensity": null, "raman_active": true, "kinetic_energy": "O 82%, P 17%", "motion": "bends P₂O₇ groups"}, {"frequency_cm-1": 398, "symmetry": "Au", "relative_intensity": 1, "raman_active": false, "kinetic_energy": "O 84%", "motion": "bends P₂O₇ groups"}, {"frequency_cm-1": 413, "symmetry": "Ag", "relative_intensity": null, "raman_active": true, "kinetic_energy": "O 89%", "motion": "bends P₂O₇ groups"}, {"frequency_cm-1": 417, "symmetry": "Au", "relative_intensity": 7, "raman_active": false, "kinetic_energy": "O 94%", "motion": "bends P₂O₇ groups"}, {"frequency_cm-1": 424, "symmetry": "Ag", "relative_intensity": null, "raman_active": true, "kinetic_energy": "O 94%", "motion": "bends P₂O₇ groups"}, {"frequency_cm-1": 443, "symmetry": "Au", "relative_intensity": 4, "raman_active": false, "kinetic_energy": "O 87%", "motion": "bends P₂O₇ groups"}, {"frequency_cm-1": 456, "symmetry": "Ag", "relative_intensity": null, "raman_active": true, "kinetic_energy": "O 83%", "motion": "bends P₂O₇ groups"}, {"frequency_cm-1": 465, "symmetry": "Au", "relative_intensity": 24, "raman_active": false, "kinetic_energy": "O 54%, P 45%", "motion": "bends P₂O₇ groups"}, {"frequency_cm-1": 504, "symmetry": "Ag", "relative_intensity": null, "raman_active": true, "kinetic_energy": "O 64%, P 33%", "motion": "bends P₂O₇ groups"}, {"frequency_cm-1": 517, "symmetry": "Ag", "relative_intensity": null, "raman_active": true, "kinetic_energy": "O 73%, P 27%", "motion": "bends P₂O₇ groups"}, {"frequency_cm-1": 529, "symmetry": "Au", "relative_intensity": 2, "raman_active": false, "kinetic_energy": "O 73%, P 26%", "motion": "bends P₂O₇ groups"}, {"frequency_cm-1": 556, "symmetry": "Au", "relative_intensity": 2, "raman_active": false, "kinetic_energy": "O 73%, P 26%", "motion": "bends P₂O₇ groups"}, {"frequency_cm-1": 560, "symmetry": "Ag", "relative_intensity": null, "raman_active": true, "kinetic_energy": "O 77%, P 22%", "motion": "bends P₂O₇ groups"}, {"frequency_cm-1": 575, "symmetry": "Au", "relative_intensity": 5, "raman_active": false, "kinetic_energy": "O 69%, P 29%", "motion": "bends P₂O₇ groups"}, {"frequency_cm-1": 597, "symmetry": "Ag", "relative_intensity": null, "raman_active": true, "kinetic_energy": "O 72%, P 24%", "motion": "bends P₂O₇ groups"}, {"frequency_cm-1": 618, "symmetry": "Au", "relative_intensity": 2, "raman_active": false, "kinetic_energy": "O 63%, P 35%", "motion": "bends P₂O₇ groups"}, {"frequency_cm-1": 627, "symmetry": "Ag", "relative_intensity": null, "raman_active": true, "kinetic_energy": "O 65%, P 32%", "motion": "bends P₂O₇ groups"}, {"frequency_cm-1": 729, "symmetry": "Au", "relative_intensity": 8, "raman_active": false, "kinetic_energy": "O 53%, P 47%", "motion": "stretches P–O symmetrically"}, {"frequency_cm-1": 754, "symmetry": "Ag", "relative_intensity": null, "raman_active": true, "kinetic_energy": "O 55%, P 44%", "motion": "stretches P–O symmetrically"}, {"frequency_cm-1": 891, "symmetry": "Ag", "relative_intensity": null, "raman_active": true, "kinetic_energy": "O 79%, P 21%", "motion": "stretches P–O"}, {"frequency_cm-1": 908, "symmetry": "Au", "relative_intensity": 100, "raman_active": false, "kinetic_energy": "O 79%, P 21%", "motion": "stretches P–O"}, {"frequency_cm-1": 951, "symmetry": "Au", "relative_intensity": 95, "raman_active": false, "kinetic_energy": "O 62%, P 37%", "motion": "stretches P–O antisymmetrically"}, {"frequency_cm-1": 954, "symmetry": "Ag", "relative_intensity": null, "raman_active": true, "kinetic_energy": "O 60%, P 39%", "motion": "stretches P–O antisymmetrically"}, {"frequency_cm-1": 989, "symmetry": "Ag", "relative_intensity": null, "raman_active": true, "kinetic_energy": "O 64%, P 36%", "motion": "stretches P–O antisymmetrically"}, {"frequency_cm-1": 1017, "symmetry": "Au", "relative_intensity": 38, "raman_active": false, "kinetic_energy": "O 73%, P 27%", "motion": "stretches P–O"}, {"frequency_cm-1": 1027, "symmetry": "Au", "relative_intensity": 12, "raman_active": false, "kinetic_energy": "O 94%", "motion": "stretches P–O"}, {"frequency_cm-1": 1035, "symmetry": "Ag", "relative_intensity": null, "raman_active": true, "kinetic_energy": "O 96%", "motion": "stretches P–O"}, {"frequency_cm-1": 1070, "symmetry": "Ag", "relative_intensity": null, "raman_active": true, "kinetic_energy": "O 69%, P 31%", "motion": "stretches P–O"}, {"frequency_cm-1": 1071, "symmetry": "Au", "relative_intensity": 41, "raman_active": false, "kinetic_energy": "O 61%, P 39%", "motion": "stretches P–O antisymmetrically"}, {"frequency_cm-1": 1095, "symmetry": "Ag", "relative_intensity": null, "raman_active": true, "kinetic_energy": "O 62%, P 37%", "motion": "stretches P–O antisymmetrically"}, {"frequency_cm-1": 1105, "symmetry": "Au", "relative_intensity": 44, "raman_active": false, "kinetic_energy": "O 68%, P 32%", "motion": "stretches P–O"}, {"frequency_cm-1": 1209, "symmetry": "Ag", "relative_intensity": null, "raman_active": true, "kinetic_energy": "O 58%, P 42%", "motion": "stretches P–O antisymmetrically"}, {"frequency_cm-1": 1239, "symmetry": "Au", "relative_intensity": 22, "raman_active": false, "kinetic_energy": "O 59%, P 41%", "motion": "stretches P–O antisymmetrically"}]}, "ground_state": {"method": "r²SCAN", "program": "dft", "energy_above_hull_meV_per_atom": 0, "magnetic_order": "none"}, "notes_on_the_results": {"notes": ["The second strongest line, at 951 cm⁻¹, is 95% as strong as the strongest, so a small error could make them change places.", "The Born charges, as means over directions and each element's atoms, are 4.15 for P, 5.29 for Te and −1.94 for O. A line's dipole needn't follow from the mean Born charges, since their principal values run from 3.52 to 6.36 for Te and from −4.25 to −0.83 for O.", "The remaining notes are on the crystal's structure and ground state.", "The crystal's relaxation moved far from the starting structure."]}, "run_times": {"this_property": ["r²SCAN DFPT Γ-point phonons, permittivity and Born charges with their ground state (20 atoms, 36 k-points, further k-points of its own for the field's response): 26 s on 16 vCPUs (AMD EPYC)."]}}